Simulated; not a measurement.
{"reaction": "InH(CH3)2 + SiH4 → InH2(CH3) + SiH3CH3", "what": "Exchange of ligands in the gas: CH3 on In changes places with H on the Si of SiH4.", "about": "One reaction of two uncharged molecules in the gas. The first is a precursor for atomic layer or chemical vapour deposition, a fragment of one or the product of its earlier exchanges, and the other a co-reactant, etchant, by-product or radical that it may meet. Such reactions run where doses overlap, and are only analogues of those on a surface. The reaction was listed by rule, so the same pair may react faster in another way, and its molecules may never have been made. Each is taken as a monomer, though some, such as BH3 and many of Al's, dimerise. Formulas show which atoms are joined, and no multiple bonds.", "method": {"program": "PySCF 2.15.1, in Gaussian basis sets with density fitting. Elements beyond Kr have scalar-relativistic core potentials, and lighter ones no relativity.", "search": "The learned potential OrbMol-v2 searched each molecule's shapes, conformers and spins. It sought the path from random guesses with the bonds half made, and by drawing the free molecules together, and followed each saddle down on both sides. Isomers of one complex are taken to interconvert freely.", "structures": "The lowest few forms of each molecule and the lowest path's saddles were relaxed in ωB97X-D3(BJ), in def2-TZVP with def2-SVP on C and H. So were that path's intermediates, and the reactants' complex and the deepest one where the potential binds them by over 34 kJ/mol, in one whole spin. That functional also gave the harmonic vibrations (by finite differences), the dipoles, the Mayer bond orders and the Hirshfeld charges, whose free atoms are spherical, spin-restricted Hartree–Fock ones.", "energies": "Single points on those structures in def2-TZVPD, with no counterpoise correction. ωB97M-V is the main method, and each molecule has the spin that is lowest in it. Open shells are unrestricted, and so is a singlet saddle, pair's complex or molecule with a partly filled d shell, where ωB97X-D3(BJ) finds that lower. Those states were tested for stability only in that functional, from which the others start. The d⁰ molecules of Cr, Ru and Os were tested too, unless a doubt says otherwise, but are taken as open shells only where all four functionals prefer that by 8 kJ/mol or more, since exact exchange favours it. Other singlet molecules are restricted and untested. r²SCAN has no exact exchange, and usually puts barriers too low. Spin–orbit coupling is left out, but for the levels of free O, OH and halogen atoms, which are from separate first-order PBE0 runs in our DFT code.", "CCSD(T)": "On restricted Hartree–Fock orbitals with a frozen core, in def2-TZVPP, plus MP2's change on going to def2-QZVPP. It isn't extrapolated to a complete basis. Transition metals' outer s and p shells, and the d shells of Ga to Br and In to I, are correlated in these valence bases with no counterpoise correction, which overbinds their saddles and complexes (by up to 26 kJ/mol, or 39%, in a few tests in MP2).", "thermal_terms": "Ideal gases at 1 bar, of rigid rotors with unscaled harmonic vibrations, each in one conformer. The entropy of modes under about 100 cm⁻¹ is damped by Grimme's formula. All the methods share these terms.", "rates": "Transition-state theory from the free reactants over each saddle, with Eckart's tunnelling. That is in series with their meeting, as hard spheres 5 Å across, and with the products' parting, by detailed balance with such a meeting (or for a single product, with its falling apart at kT/h). They're forward rates, in the limit of high pressure, with any complex in a steady state. An error of 10 kJ/mol changes one eightfold at 300 °C. The shared entropies' error can be tenfold too, and isn't in the spread."}, "known_errors": ["Against measurements on small molecules, ωB97M-V missed three of our five marks. Its reaction enthalpies are off by 7 kJ/mol on average (8%) in 27 cases with no transition metal, which passed, and by 20 (24%) in 14 with one, which missed. Its 16 rates of abstraction are off threefold on average, which passed. Its 12 other rates are off twentyfold, and their changes between like cases by 106%, which missed. The worst are its only two of transition metals: Ti(NMe2)4 with NH3 is ten million times too slow, for no known reason, and Fe(CO)4 with H2, which changes spin, 20,000 times too fast. Its 20 activation energies are off by 7 kJ/mol (42%), which missed. In that order CCSD(T), which lacks that Ti case, is off by 6%, 16%, elevenfold, eightfold and 21%. Four more cases have no calculated rate. Nearly all the rates are of silanes and germanes, and none is of Mo, W, Ru, Rh or Ir, nor of an exchange between centres, a silylation, an addition to an oxo or a transfer of O.", "In 47 random cases with a rate, most of them small, a separate search from other random starts gave one over ten times higher in 1 (2%), by 300,000 times, and over ten times lower in 2.", "DFT refines only the potential's lowest saddle for a stage, unless that fails. "], "molecules": {"InH(CH3)2": {"spin": "singlet", "reacting_bonds": ["In–C 2.15 Å, order 1.02"], "charges_e": ["In +0.55"], "dipole_D": 0.66, "symmetry_number": 2}, "SiH4": {"spin": "singlet", "reacting_bonds": ["Si–H 1.48 Å, order 0.96"], "charges_e": ["Si +0.29"], "dipole_D": 0.0, "symmetry_number": 12}, "InH2(CH3)": {"spin": "singlet", "reacting_bonds": ["In–H 1.73 Å, order 0.94"], "charges_e": ["In +0.50"], "dipole_D": 0.74, "symmetry_number": 2}, "SiH3CH3": {"spin": "singlet", "reacting_bonds": ["Si–C 1.87 Å, order 1.10"], "charges_e": ["Si +0.31"], "dipole_D": 0.83, "symmetry_number": 3}}, "reaction_enthalpy_at_298_K_kJ_mol": {"ωB97M-V": -21.7, "PW6B95-D3(BJ)": -19.9, "PBE0-D3(BJ)": -22.0, "r²SCAN-D4": -21.9, "CCSD(T)": -14.1, "range": "7.9 kJ/mol, 40% of their mean size", "signs": "agree"}, "of_which_zero_point_kJ_mol": 0.8, "reaction_entropy_at_298_K_J_mol_K": 8.2, "ωB97M-V_reaction_free_energy_at_1_bar_kJ_mol": {"100 °C": -25.1, "200 °C": -26.6, "300 °C": -28.1, "400 °C": -29.7}, "paths": [{"whole_spin": "singlet", "tries": 128, "path": "The lowest found. A lower one may exist.", "stages": [{"saddle_between": "the reactants' complex and the products' complex, by descents on the potential, whose saddle is like this one", "imaginary_mode_cm-1": "464i", "enthalpy_over_the_free_reactants_at_298_K_kJ_mol": {"ωB97M-V": 124.3, "PW6B95-D3(BJ)": 118.7, "PBE0-D3(BJ)": 112.2, "r²SCAN-D4": 110.4, "CCSD(T)": 121.0, "range": "13.9 kJ/mol, 12% of their mean size", "signs": "agree"}, "of_which_zero_point_kJ_mol": 10.1, "entropy_at_298_K_J_mol_K": -152.0, "parting": ["In–C 2.37 Å, order 0.44", "Si–H 1.69 Å, order 0.51"], "forming": ["In–H 1.85 Å, order 0.40", "Si–C 2.23 Å, order 0.63"], "other_bonds_between_the_two": ["In–Si 2.82 Å, order 0.26"], "charge_on_the_first_reactants_atoms_e": 0.1, "structure_Å": "In 0.00 0.00 0.00; C 2.32 0.22 0.41; H 2.93 0.05 1.31; H 1.91 1.24 0.57; H 2.98 0.30 -0.47; C -0.20 0.78 -1.97; H -1.20 0.58 -2.38; H 0.55 0.33 -2.64; H -0.05 1.87 -1.97; H -0.78 0.23 1.50; Si 1.96 -1.98 0.42; H 1.74 -3.31 -0.26; H 3.45 -1.91 0.21; H 1.64 -2.15 1.85; H 0.38 -1.80 -0.16"}]}], "rates": {"°C": [100, 200, 300, 400], "log10_rate_constant_cm3_per_molecule_and_s": {"ωB97M-V": [-31.7, -27.8, -25.3, -23.5], "PW6B95-D3(BJ)": [-30.9, -27.2, -24.8, -23.0], "PBE0-D3(BJ)": [-30.0, -26.5, -24.2, -22.5], "r²SCAN-D4": [-29.7, -26.3, -24.0, -22.4], "CCSD(T)": [-31.2, -27.5, -25.0, -23.2], "range": [2.0, 1.5, 1.3, 1.1]}, "ωB97M-V_log10_chance_per_collision": [-22.3, -18.5, -16.0, -14.2], "ωB97M-V_limited_at_300_°C_by": "a saddle", "ωB97M-V_tunnelling_factor_at_the_highest_saddle": [1.1, 1.1, 1.1, 1.0]}, "run_times": ["search over shapes, conformers and spins, with the learned potential OrbMol-v2, 4 runs (5 to 10 atoms): 13 to 23 s each on 4 vCPUs (AMD EPYC, Intel Xeon).", "ωB97X-D3(BJ) relaxations and vibrations, and single points in four functionals, in PySCF, 4 runs (5 to 10 atoms): 24 to 175 s each on 4 vCPUs (AMD EPYC).", "search for a reaction's path, with the learned potential OrbMol-v2, 2 runs (15 atoms): 338 to 364 s each on 16 vCPUs (AMD EPYC).", "ωB97X-D3(BJ) saddle search and vibrations, and single points in four functionals, in PySCF (15 atoms): 307 s on 8 vCPUs (AMD EPYC).", "CCSD(T) in a triple-zeta basis, and MP2 in that and a quadruple-zeta one, in PySCF (15 atoms): 1,807 s on 16 vCPUs (AMD EPYC).", "CCSD(T) in a triple-zeta basis, and MP2 in that and a quadruple-zeta one, in PySCF (10 atoms): 217 s on 8 vCPUs (AMD EPYC).", "CCSD(T) in a triple-zeta basis, and MP2 in that and a quadruple-zeta one, in PySCF, 3 runs (5 to 8 atoms): 38 to 47 s each on 4 vCPUs (AMD EPYC)."]}